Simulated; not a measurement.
{"formula": "Pd6ZnAl", "space_group": "P4/mmm", "property": "plasma frequency and Fermi velocity", "method": {"name": "r²SCAN", "program": "The DFT code and BoltzTraP2 26.3.1", "known_error": "In our tests on 28 metals, its plasma frequencies missed the measured ones by 13% in the median and were mostly too high, most of all in the magnets Fe and FeSn, at 1.7 and 2.6 times the measured."}, "notes": ["BoltzTraP2 interpolated the bands from 7500 irreducible k-points. The sums over the Fermi surface are at 300 K, without spin–orbit coupling. The plasma frequency is Drude's, unscreened. All electrons are taken to have one mean free path λ, which isn't calculated. Correlations that make electrons heavier are left out."], "values": {"plasma_frequency_eV": 5.53, "rms_fermi_velocity_1e5_m_per_s": 4.38, "resistivity_times_mean_free_path_1e-16_ohm_m2": 8.56, "lowest_plasma_frequency_eV": 5.22, "highest_plasma_frequency_eV": 5.67, "resistivity_times_mean_free_path_along_best_axis_1e-16_ohm_m2": 8.32, "resistivity_times_mean_free_path_along_worst_axis_1e-16_ohm_m2": 9.08}, "structure": {"cell": {"a": 3.873, "c": 7.74}, "sites": [["Pd", "1a", 0, 0, 0], ["Pd", "1b", 0, 0, 0.5], ["Pd", "4i", 0, 0.5, 0.2525], ["Zn", "1c", 0.5, 0.5, 0], ["Al", "1d", 0.5, 0.5, 0.5]], "relaxed_in": "r²SCAN", "starting_structure": "a guess, made by putting other elements into a known structure and scaling its cell"}, "ground_state": {"method": "r²SCAN", "program": "dft", "energy_above_hull_meV_per_atom": 58, "magnetic_order": "none"}, "notes_on_the_results": {"notes": ["The plasma frequency is 5.67 eV in the ab plane and 5.22 along c, with a root mean square of 5.53. On their own k-mesh, these sums have 0.88 states per eV and atom at the Fermi level.", "The resistivity times λ is 8.32 × 10⁻¹⁶ Ω m² in the ab plane and 9.08 along c, with a harmonic mean of 8.56."]}, "run_times": {"this_property": ["r²SCAN single point with band energies, 2 runs (8 atoms, 384 k-points): 12 s (bands at 72 k-points) and 15 s (bands at 175 k-points) on 4 vCPUs (Intel Xeon).", "r²SCAN single point with band energies, 17 runs (8 atoms, 384 k-points): from 8 s (bands at 320 k-points) to 43 s (bands at 1,071 k-points) on 16 vCPUs, summing to 4.0 min.", "BoltzTraP2, band interpolation and Boltzmann transport, 5 runs (8 atoms, 7 bands): from 7 s (72 irreducible k-points) to 61 s (2,754 irreducible k-points) on 4 vCPUs, summing to 1.7 min.", "BoltzTraP2, band interpolation and Boltzmann transport (8 atoms, 7 bands, 7,500 irreducible k-points): 6.8 min on 32 vCPUs (AMD EPYC).", "Together these used 4.8 vCPU-hours."]}}